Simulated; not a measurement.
{"material": "P6₃/mmc Ti₂AlC(0001) on P4₂/mnm FeGa₃(111)", "family": "metals on semiconductors and insulators", "design": {"substrate": "FeGa3", "film": "Ti2AlC", "fit": 1}, "method": "One abrupt interface between two stoichiometric slabs in vacuum, at 0 K, with the film strained to the substrate. Indices are on the axes of each space group's standard setting. Each crystal was relaxed beforehand in r²SCAN+rVV10 in VASP. The learned potential PET-MAD ranked its faces and endings, and with D3 chose the arrangement, and but for magnetic metals and some other magnets set the film's thinning and inner displacements and each slab's far face, which DFT holds as they are. r²SCAN+rVV10 in our DFT code (PAW, 480 eV, dipole correction) relaxed up to 6 Å on each side of the interface, and the same atoms of each slab alone, for up to three pairs of endings. The values are those of the pair with the highest work of separation less the cost of its two cuts, which is the potential's less what the bare slabs gain in DFT. Band edges are those of the unstrained bulk crystals in HSE06, plus any spin–orbit shift from r²SCAN in VASP, lined up by the atoms' potentials in each slab's middle, and followed to the interface along any field there.", "check_against_measurements": {"summary": "The barriers were compared with published measurements on 249 pairs, whatever face was measured and with a pair's two barriers related by its measured gap, and were 0.45 eV off for electrons and 0.53 for holes (root mean square), with the largest misses on wide gaps. Their differences between two substrates under one metal beat predicting none, though for electrons only narrowly without the gaps of over 5 eV, but those between two metals on one substrate didn't: they were 0.44 eV off against 0.38, though 70% of those measured at 0.2 eV or more had the right sign. The works were compared with those of 62 pairs, mostly from liquid drops on ceramics or glass and then raised by 28% (the median by which the solid metals' calculated surface energies exceed their liquids' measured surface tensions), and were 0.76 J/m² too high on average, most of all on nitrides, SiC and diamond, and their differences were worse than predicting none (1.04 against 0.54 J/m²). The dipole is unchecked. Where two metals' barriers were calculated to differ by 0.65 eV or more, the measured difference was typically a third of that, so a ranking of metals is the calculation's, and may not hold in real contacts. The 25 electron barriers that were calculated at 0.6 eV or less, with 1.5 eV or more for holes, were 0.5 eV too low on average. About a fifth of the library was added after this comparison: most of its magnets, ordered alloys and semimetals, every crystal of over 24 atoms, and those with Pr, Nd or a noble gas. Eleven electron barriers with those metals, seven of them Cr's, were then 0.77 eV off, or 0.43 without Cr on BN, which was 2.2 eV too low. Three more were stopped unfinished.", "properties": {"electron barrier": {"bar": "missed, with an error in a change of substrate of 0.63 eV, against a bar of 0.40 and 1.31 for predicting no change", "least_change_taken_as_resolved": "0.65 eV"}, "hole barrier": {"bar": "missed, with an error in a change of substrate of 0.80 eV, against a bar of 0.40 and 1.71 for predicting no change", "least_change_taken_as_resolved": "0.8 eV"}}, "failed": {"a barrier's change between two metals on one substrate": "an error of 0.44 eV, against a bar of 0.40 and 0.38 for predicting no change", "work of separation": "an error in a change of 1.04 J/m², against a bar of 0.45 and 0.54 for predicting no change"}}, "known_limit": "Against measurements of liquid metals on crystals with a gap, this method's works of separation did worse than predicting no change. They are those of ideal, clean faces, and can be many times the measured ones, above all on diamond, SiC and nitrides.", "warnings": ["Nothing tests how far the two crystals would react in time, or whether this interface could be grown. Other faces, endings or oxygen contents can give very different values."], "caution": "Some of these results are doubtful; see the notes after them.", "substrate": {"formula": "FeGa3", "space_group": "P4_2/mnm", "lattice_lengths_A": [6.168, 6.168, 6.461], "face": "(111)", "cells_in_the_ending": 1, "outer_planes_before_relaxing": "Ga₂, FeGa₂ at 0.9 Å, Fe₂Ga₃ at 1.8 Å, Ga at 2.1 Å (the cut goes through a plane of Ga₄, and leaves it partly filled, with Ga₂)", "on_the_relaxed_bare_face": "each element's outermost atom lies at a depth of 0.0 Å for Ga and 1.1 Å for Fe", "hse06_gap_eV": 0.92, "r2scan_rvv10_gap_without_spin_orbit_coupling_eV": 0.58, "spin_orbit_coupling_included": true, "bare_ionisation_energy_eV": 4.88, "bare_electron_affinity_eV": 3.96}, "film": {"formula": "Ti2AlC", "space_group": "P6_3/mmc", "lattice_lengths_A": [3.052, 3.052, 13.682], "face": "(0001)", "cells_in_the_ending": 1, "outer_planes_before_relaxing": "Ti, C at 1.1 Å, Ti at 2.3 Å", "on_the_relaxed_bare_face": "each element's outermost atom lies at a depth of 0.0 Å for Ti, 1.2 Å for C and 4.6 Å for Al", "note": "The lattice lengths are the unstrained crystal's, and the bare levels the strained film's.", "bare_work_function_eV": 4.74}, "fit": "9 cells of Ti₂AlC(0001) on 1 of FeGa₃(111), with [2-1-10] along [1-10], in 68.0 Å² and 184 atoms; the film is strained by −1.7% and −4.7% in the plane and +1.8% along its normal", "values": {"electron_barrier_eV": 0.26, "hole_barrier_eV": 0.66, "work_of_separation_J_per_m2": 3.94, "shortest_distance_across_A": 2.45, "interface_dipole_eV": 0.53}, "standard_errors": {}, "definitions": {"electron_barrier_eV": "The substrate's conduction edge less the Fermi level.", "hole_barrier_eV": "The Fermi level less the substrate's valence edge.", "work_of_separation_J_per_m2": "The energy to part the interface into two relaxed slabs, with the film still strained.", "shortest_distance_across_A": "The shortest distance between an atom of the substrate and one of the film.", "interface_dipole_eV": "How far joining raises the film's levels against the substrate's, from where a common vacuum level puts them."}, "search": ["the learned potential PET-MAD, with D3's dispersion, relaxed 64 placings of 4 pairs of endings, and has a work of separation of 4.19 J/m² for this one", "FeGa₃ ends, before relaxing and in one cell of its face, in Ga₂, FeGa₂ at 0.9 Å, Fe₂Ga₃ at 1.8 Å, Ga at 2.1 Å (the cut goes through a plane of Ga₄, and leaves it partly filled, with Ga₂)", "Ti₂AlC ends, before relaxing and in one cell of its face, in Ti, C at 1.1 Å, Ti at 2.3 Å"], "other_endings": ["in the same DFT with FeGa₃ ending in Ga₂, FeGa₂ at 1.1 Å, Fe₂Ga₃ at 1.9 Å, Ga at 2.2 Å (the cut goes through a plane of Ga₃, and leaves it partly filled, with Ga₂), which ranks 0.37 J/m² behind: electron barrier 0.37 eV, hole barrier 0.55 eV, dipole +0.63 eV and work of separation 3.66 J/m², with a bare ionisation energy of 4.67 eV for FeGa₃ and Ti–Fe nearest across (its joined cell's furthest atom, of Ga, moved 1.74 Å; less sure, for a field in a slab, states deep in a bare slab's gap and a rearranged joined cell)"], "bonding": "shortest distance across 2.45 Å (Ti–Fe, the film's atom first); contacts within 1.17 times their covalent radii and 0.7 Å of both atoms' shortest: Ti–Fe 7.4 per nm² at 2.45–3.04 Å, Ti–Ga 32.4 per nm² at 2.51–3.27 Å", "structure": {"cell_A": [[8.722, 0.0, 0.0], [4.361, 7.795, 0.0], [0.0, 0.0, 51.2]], "symbols": "Ga Ga Ga Ga Fe Ga Fe Fe Ga Ga Ga Fe Ga Ga Ga Ga Ga Ga Ga Ga Fe Ga Fe Fe Ga Ga Ga Fe Ga Ga Ga Ga Ga Ga Ga Ga Fe Ga Fe Fe Ga Ga Ga Fe Ga Ga Ga Ga Ga Ga Ga Ga Fe Ga Fe Fe Ga Ga Ga Fe Ga Ga Ga Ga Ga Ga Ga Ga Fe Ga Fe Fe Ga Ga Ga Fe Ga Ga Ga Ga Ga Ga Ga Ga Fe Ga Fe Fe Ga Ga Ga Fe Ga Ga Ga Ga Ga Ga Ga Ga Fe Ga Fe Fe Ga Ga Ga Fe Ga Ga Ga Ga Al Ti C Ti Al Ti C Ti Al Ti C Ti Al Ti C Ti Al Ti C Ti Al Ti C Ti Al Ti C Ti Al Ti C Ti Al Ti C Ti Al Ti C Ti Al Ti C Ti Al Ti C Ti Al Ti C Ti Al Ti C Ti Al Ti C Ti Al Ti C Ti Al Ti C Ti Al Ti C Ti", "substrate_atoms": 112, "positions_from_the_learned_potential_A": [[10.92, 5.12, 6.65], [4.22, 6.54, 6.96], [5.75, 2.85, 7.69], [2.92, 2.7, 7.64], [4.37, 0.88, 7.81], [8.67, 6.26, 7.98], [9.94, 4.15, 8.48], [7.53, 4.14, 8.57], [6.55, 0.24, 8.2], [2.16, 0.16, 8.13], [8.72, 2.06, 8.44], [4.37, 7.55, 8.99], [11.69, 5.52, 9.4], [5.76, 5.51, 9.31], [4.37, 1.2, 10.07], [6.63, 2.92, 10.3], [2.12, 2.92, 10.26], [8.74, 4.82, 10.46], [1.36, 0.31, 11.0], [7.37, 0.31, 11.01], [4.36, 6.08, 11.33], [4.37, 3.75, 11.77], [5.74, 1.71, 12.05], [2.99, 1.72, 12.04], [6.52, 5.64, 12.06], [10.92, 5.65, 12.08], [8.72, 7.5, 12.32], [8.72, 5.17, 12.73], [7.37, 3.14, 13.0], [10.08, 3.14, 13.0], [4.36, 6.57, 13.69], [2.18, 0.51, 13.86], [6.54, 0.51, 13.86], [4.36, 2.24, 14.03], [10.08, 5.67, 14.72], [7.37, 5.67, 14.72], [8.72, 3.64, 14.99], [8.72, 1.31, 15.4], [5.73, 7.08, 15.67], [11.72, 7.08, 15.67], [2.18, 3.18, 15.67], [6.54, 3.18, 15.67], [4.36, 5.06, 15.93], [4.36, 2.73, 16.34], [3.01, 0.7, 16.62], [5.72, 0.7, 16.62], [8.72, 4.13, 17.3], [10.9, 5.86, 17.47], [6.54, 5.86, 17.47], [4.36, 7.59, 17.65], [5.72, 3.23, 18.33], [3.01, 3.23, 18.33], [4.36, 1.2, 18.61], [8.72, 6.67, 19.02], [10.09, 4.64, 19.28], [7.36, 4.64, 19.28], [6.54, 0.74, 19.28], [2.18, 0.74, 19.28], [8.72, 2.62, 19.55], [8.72, 0.29, 19.96], [11.73, 6.05, 20.23], [5.72, 6.05, 20.23], [4.36, 1.69, 20.92], [6.54, 3.42, 21.09], [2.18, 3.42, 21.09], [8.72, 5.15, 21.26], [1.35, 0.79, 21.95], [7.37, 0.79, 21.95], [4.36, 6.56, 22.22], [4.36, 4.23, 22.63], [5.73, 2.2, 22.9], [2.99, 2.2, 22.9], [6.54, 6.1, 22.9], [10.9, 6.1, 22.9], [4.36, 0.18, 23.16], [8.72, 5.64, 23.57], [7.37, 3.61, 23.85], [10.08, 3.61, 23.85], [4.36, 7.05, 24.53], [2.18, 0.98, 24.7], [6.54, 0.98, 24.7], [4.36, 2.71, 24.88], [10.08, 6.15, 25.56], [7.37, 6.15, 25.56], [8.72, 4.12, 25.84], [8.72, 1.79, 26.3], [5.76, 7.58, 26.55], [11.69, 7.58, 26.55], [2.19, 3.62, 26.35], [6.53, 3.61, 26.35], [4.36, 5.58, 26.78], [4.36, 3.22, 27.13], [3.01, 1.18, 27.6], [5.72, 1.19, 27.6], [8.72, 4.48, 28.24], [10.74, 6.45, 28.38], [6.72, 6.46, 28.38], [8.73, 0.32, 28.56], [5.82, 3.9, 28.79], [2.88, 3.88, 28.78], [4.37, 1.86, 29.56], [8.73, 7.15, 30.5], [10.1, 5.08, 30.24], [7.35, 5.08, 30.23], [6.46, 1.12, 30.41], [2.27, 1.13, 30.42], [8.72, 3.11, 30.72], [8.73, 0.73, 30.89], [11.81, 6.46, 30.9], [5.64, 6.47, 30.89], [5.71, 3.42, 31.08], [3.05, 3.44, 31.08], [4.37, 5.74, 44.55], [2.91, 4.86, 42.29], [11.63, 6.59, 41.1], [4.36, 5.72, 39.93], [2.91, 4.84, 37.65], [4.36, 5.71, 35.41], [11.62, 6.6, 34.26], [2.9, 4.89, 33.11], [7.27, 5.74, 44.55], [5.82, 4.86, 42.29], [5.82, 6.59, 41.1], [7.27, 5.72, 39.93], [5.82, 4.84, 37.65], [7.3, 5.72, 35.36], [5.83, 6.6, 34.26], [5.82, 4.89, 33.11], [10.18, 5.74, 44.55], [8.72, 4.86, 42.29], [8.72, 6.59, 41.1], [10.18, 5.72, 39.93], [8.72, 4.84, 37.65], [10.15, 5.72, 35.36], [8.72, 6.58, 34.13], [8.72, 4.89, 32.89], [2.91, 3.14, 44.55], [1.46, 2.26, 42.29], [10.18, 3.99, 41.1], [2.91, 3.12, 39.93], [1.45, 2.24, 37.65], [2.9, 3.1, 35.36], [10.16, 4.0, 34.17], [1.43, 2.27, 32.99], [5.82, 3.14, 44.55], [4.36, 2.26, 42.29], [4.36, 3.99, 41.1], [5.82, 3.12, 39.93], [4.36, 2.24, 37.65], [5.83, 3.1, 35.36], [4.36, 3.98, 34.23], [4.36, 2.25, 32.97], [8.73, 3.14, 44.55], [7.27, 2.26, 42.29], [7.27, 3.99, 41.1], [8.72, 3.12, 39.93], [7.27, 2.24, 37.65], [8.72, 3.13, 35.36], [7.29, 4.0, 34.17], [7.3, 2.27, 33.0], [1.46, 0.55, 44.55], [4.36, 7.46, 42.29], [8.72, 1.39, 41.1], [1.46, 0.52, 39.93], [4.36, 7.44, 37.65], [1.47, 0.54, 35.38], [8.72, 1.4, 34.24], [4.36, 7.45, 33.1], [4.37, 0.55, 44.55], [7.27, 7.46, 42.29], [2.91, 1.39, 41.1], [4.36, 0.52, 39.93], [7.27, 7.44, 37.65], [4.36, 0.52, 35.32], [2.9, 1.39, 34.15], [7.24, 7.44, 32.98], [7.27, 0.55, 44.55], [10.18, 7.46, 42.29], [5.82, 1.39, 41.1], [7.27, 0.52, 39.93], [10.18, 7.44, 37.65], [7.26, 0.54, 35.38], [5.83, 1.38, 34.15], [10.21, 7.43, 32.98]], "relaxed_positions_A": [[10.92, 5.12, 6.65], [4.22, 6.54, 6.96], [5.75, 2.85, 7.69], [2.92, 2.7, 7.64], [4.37, 0.88, 7.81], [8.67, 6.26, 7.98], [9.94, 4.15, 8.48], [7.53, 4.14, 8.57], [6.55, 0.24, 8.2], [2.16, 0.16, 8.13], [8.72, 2.06, 8.44], [4.37, 7.55, 8.99], [11.69, 5.52, 9.4], [5.76, 5.51, 9.31], [4.37, 1.2, 10.07], [6.63, 2.92, 10.3], [2.12, 2.92, 10.26], [8.74, 4.82, 10.46], [1.36, 0.31, 11.0], [7.37, 0.31, 11.01], [4.36, 6.08, 11.33], [4.37, 3.75, 11.77], [5.74, 1.71, 12.05], [2.99, 1.72, 12.04], [6.52, 5.64, 12.06], [10.92, 5.65, 12.08], [8.72, 7.5, 12.32], [8.72, 5.17, 12.73], [7.37, 3.14, 13.0], [10.08, 3.14, 13.0], [4.36, 6.57, 13.69], [2.18, 0.51, 13.86], [6.54, 0.51, 13.86], [4.36, 2.24, 14.03], [10.08, 5.67, 14.72], [7.37, 5.67, 14.72], [8.72, 3.64, 14.99], [8.72, 1.31, 15.4], [5.73, 7.08, 15.67], [11.72, 7.08, 15.67], [2.18, 3.18, 15.67], [6.54, 3.18, 15.67], [4.36, 5.06, 15.93], [4.36, 2.73, 16.34], [3.01, 0.7, 16.62], [5.72, 0.7, 16.62], [8.72, 4.13, 17.3], [10.9, 5.86, 17.47], [6.54, 5.86, 17.47], [4.36, 7.59, 17.65], [5.72, 3.23, 18.33], [3.01, 3.23, 18.33], [4.36, 1.2, 18.61], [8.72, 6.67, 19.02], [10.09, 4.64, 19.28], [7.36, 4.64, 19.28], [6.54, 0.74, 19.28], [2.18, 0.74, 19.28], [8.72, 2.62, 19.55], [8.72, 0.29, 19.96], [11.73, 6.05, 20.23], [5.72, 6.05, 20.23], [4.36, 1.69, 20.92], [6.54, 3.42, 21.09], [2.18, 3.42, 21.09], [8.72, 5.15, 21.26], [1.35, 0.79, 21.95], [7.37, 0.79, 21.95], [4.36, 6.56, 22.22], [4.36, 4.23, 22.63], [5.73, 2.2, 22.9], [2.99, 2.2, 22.9], [6.54, 6.1, 22.9], [10.9, 6.1, 22.9], [4.36, 0.18, 23.16], [8.72, 5.64, 23.57], [7.37, 3.61, 23.85], [10.08, 3.61, 23.85], [4.36, 7.05, 24.53], [2.18, 0.98, 24.7], [6.54, 0.98, 24.7], [4.36, 2.71, 24.88], [10.08, 6.15, 25.56], [7.37, 6.15, 25.56], [8.72, 4.12, 25.84], [8.72, 1.79, 26.29], [5.75, 7.58, 26.55], [11.69, 7.58, 26.55], [2.2, 3.63, 26.35], [6.53, 3.62, 26.35], [4.37, 5.6, 26.82], [4.36, 3.24, 27.12], [3.01, 1.2, 27.58], [5.72, 1.19, 27.59], [8.72, 4.51, 28.25], [10.74, 6.45, 28.39], [6.71, 6.45, 28.39], [8.72, 0.32, 28.56], [5.83, 3.87, 28.8], [2.9, 3.86, 28.8], [4.36, 1.86, 29.52], [8.72, 7.13, 30.57], [10.13, 5.07, 30.25], [7.33, 5.07, 30.24], [6.47, 1.11, 30.38], [2.25, 1.12, 30.36], [8.72, 3.12, 30.73], [8.73, 0.73, 30.92], [11.82, 6.46, 30.93], [5.64, 6.47, 30.93], [5.68, 3.4, 31.09], [3.06, 3.39, 31.09], [4.38, 5.71, 44.58], [2.92, 4.83, 42.31], [11.64, 6.56, 41.13], [4.37, 5.68, 39.95], [2.92, 4.81, 37.68], [4.36, 5.69, 35.42], [11.62, 6.58, 34.27], [2.92, 4.88, 33.11], [7.28, 5.71, 44.58], [5.83, 4.83, 42.31], [5.83, 6.56, 41.13], [7.28, 5.68, 39.95], [5.83, 4.81, 37.68], [7.3, 5.7, 35.37], [5.84, 6.58, 34.27], [5.81, 4.87, 33.11], [10.19, 5.71, 44.58], [8.73, 4.83, 42.31], [8.73, 6.56, 41.13], [10.19, 5.68, 39.95], [8.73, 4.81, 37.68], [10.16, 5.7, 35.37], [8.73, 6.57, 34.15], [8.73, 4.86, 32.93], [2.92, 3.11, 44.58], [1.47, 2.23, 42.31], [10.19, 3.96, 41.13], [2.92, 3.09, 39.95], [1.46, 2.21, 37.68], [2.9, 3.09, 35.37], [10.17, 3.98, 34.18], [1.43, 2.25, 32.99], [5.83, 3.11, 44.58], [4.37, 2.23, 42.31], [4.37, 3.96, 41.13], [5.83, 3.09, 39.95], [4.37, 2.21, 37.68], [5.83, 3.08, 35.37], [4.37, 3.96, 34.24], [4.37, 2.23, 32.99], [8.74, 3.11, 44.58], [7.28, 2.23, 42.31], [7.28, 3.96, 41.13], [8.73, 3.09, 39.95], [7.28, 2.21, 37.68], [8.73, 3.12, 35.37], [7.29, 3.98, 34.18], [7.3, 2.25, 32.99], [1.47, 0.51, 44.58], [4.37, 7.43, 42.31], [8.73, 1.36, 41.13], [1.47, 0.49, 39.95], [4.37, 7.41, 37.68], [1.47, 0.52, 35.39], [8.73, 1.39, 34.25], [4.37, 7.43, 33.1], [4.38, 0.51, 44.58], [7.28, 7.43, 42.31], [2.92, 1.36, 41.13], [4.37, 0.49, 39.95], [7.28, 7.41, 37.68], [4.37, 0.5, 35.34], [2.9, 1.37, 34.15], [7.24, 7.42, 32.99], [7.28, 0.51, 44.58], [10.19, 7.43, 42.31], [5.83, 1.36, 41.13], [7.28, 0.49, 39.95], [10.19, 7.41, 37.68], [7.26, 0.52, 35.39], [5.83, 1.36, 34.15], [10.22, 7.42, 32.99]], "largest_force_eV_per_A": 0.026}, "notes_on_the_results": {"warnings": ["Alone, the slab of FeGa₃ has states deep in its gap, as a face that isn't fully reconstructed does. Its bare levels, the dipole and the work may therefore be far from a real surface's, and so may the line-up where the crystals hardly bond.", "The joined cell has rearranged, moving an atom of Ga in FeGa₃ by 1.9 Å, and another search could end elsewhere."]}, "run_times": ["structure search with the learned potential PET-MAD and D3 (184 atoms): 374 s on 16 vCPUs (Intel Xeon).", "r²SCAN+rVV10 potentials and edges of a bulk crystal in our DFT code (16 atoms): 7 s on 16 vCPUs (AMD EPYC).", "HSE06 band edges of a bulk crystal in our DFT code (16 atoms): 9 s on 60 vCPUs (AMD EPYC).", "r²SCAN+rVV10 relaxation of a slab in our DFT code, 5 runs (72 to 184 atoms): 55 to 707 s each on 16 vCPUs (AMD EPYC, Intel Xeon).", "r²SCAN+rVV10 single point of a slab in our DFT code, 2 runs (184 atoms): 227 to 361 s each on 60 vCPUs (AMD EPYC, Intel Xeon).", "r²SCAN+rVV10 single point of a slab in our DFT code, 3 runs (72 to 112 atoms): 68 to 352 s each on 16 vCPUs (Intel Xeon)."]}